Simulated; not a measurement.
{"formula": "K2CoTe3O12", "space_group": "R-3m", "property": "Bader charges", "method": {"name": "r²SCAN, with Bader's analysis of the density", "program": "our DFT code", "known_error": "In our tests on over 100 crystals, our DFT code's and VASP's mean charges of an element differed by 0.01 e in the median, and by about 0.3 e at most, in perchlorates, where our DFT code's match a calculation with all the electrons."}, "notes": ["Sites are numbered by element in the order of the structure's list, and are given only where an element's atoms differ by 0.05 e or more.", "A Bader charge is not an oxidation state: in a salt it's usually smaller, and in an alloy it also counts how the atoms share the space.", "Our own script averages the atoms' charges, and gives any maximum of the density on a bond between two like atoms of a non-metal or metalloid to those atoms.", "The values leave out spin–orbit coupling.", "The remaining notes are on the crystal's structure and ground state.", "r²SCAN can choose the wrong magnetic order, or give one to a crystal that really has none."], "caution": "The crystal's structure or ground state is in some doubt; see the notes after the results.", "structure": {"cell": {"a": 7.127, "c": 16.758}, "sites": [["K", "6c", 0, 0, 0.3663], ["Co", "3a", 0, 0, 0], ["Te", "9d", 0.5, 0, 0.5], ["O", "18h", 0.1282, 0.8718, 0.9418], ["O", "18h", 0.1319, 0.8681, 0.1964]], "relaxed_in": "r²SCAN", "starting_structure": "a guess, made by putting other elements into another crystal's structure, and relaxing or resizing it with learned potentials"}, "values": {"mean_charges_e": {"K": 0.91, "Co": 1.76, "Te": 3.46, "O": -1.16}, "charges_of_unlike_sites_e": {"O1": -1.09, "O2": -1.24}, "mean_basin_volumes_Å3": {"K": 21.7, "Co": 6.6, "Te": 8.5, "O": 14.1}}, "ground_state": {"method": "r²SCAN", "program": "our DFT code", "energy_above_hull_meV_per_atom": 0, "magnetic_order": "antiferromagnetic"}, "notes_on_the_results": {"notes": ["The remaining notes are on the crystal's structure and ground state.", "In its magnetic order, a distortion strains the crystal by up to 0.4% and shifts atoms by up to 0.04 Å, which is averaged out in the structure that is given.", "Without a U, the gap in r²SCAN of a compound with moments on an open d shell can be several times too narrow."]}, "run_times": {"this_property": ["Our DFT code, r²SCAN single point with Bader charges (36 atoms, 96 k-points, spin-polarised): 3.2 min on 4 vCPUs (Intel Xeon)."]}}